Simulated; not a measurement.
{"material": "F-43m AlAs(110) on Ia-3 Lu₂O₃(110)", "family": "junctions of semiconductors and insulators", "design": {"substrate": "Lu2O3", "film": "AlAs", "fit": 1}, "method": "One abrupt interface between two stoichiometric slabs in vacuum, at 0 K, with the film strained to the substrate. Indices are on the axes of each space group's standard setting. Each crystal was relaxed beforehand in r²SCAN+rVV10 in VASP. The learned potential PET-MAD ranked its faces and endings, and with D3 chose the arrangement, and but for magnetic metals and some other magnets set the film's thinning and inner displacements and each slab's far face, which DFT holds as they are. r²SCAN+rVV10 in our DFT code (PAW, 480 eV, dipole correction) relaxed up to 6 Å on each side of the interface, and the same atoms of each slab alone, for up to three pairs of endings. The values are those of the pair with the highest work of separation less the cost of its two cuts, which is the potential's less what the bare slabs gain in DFT. Band edges are those of the unstrained bulk crystals in HSE06, plus any spin–orbit shift from r²SCAN in VASP, lined up by the atoms' potentials in each slab's middle, and followed to the interface along any field there.", "check_against_measurements": {"summary": "The valence offsets were compared with published measurements on 103 pairs, whatever face was measured, and the conduction offsets on 40, many of them derived from measured gaps. They were 0.91 and 0.93 eV off (root mean square). Half of the valence offsets were within 0.38 eV, but 19 missed by over 1 eV, and the worst by 3.9 eV. Sorted afterwards, those with a face that is said to be made neutral by a partly filled plane, or with a warning of a field, did no better than predicting no change, and those with a gap of over 6 eV were about 1.2 eV off. The work and the dipole are unchecked. About a fifth of the library was added after this comparison: most of its magnets, ordered alloys and semimetals, every crystal of over 24 atoms, and those with Pr, Nd or a noble gas.", "properties": {"valence offset": {"bar": "missed, with a mean error in a change of 0.92 eV, against a bar of 0.35 and 1.76 for predicting no change", "least_change_taken_as_resolved": "0.95 eV"}, "conduction offset": {"bar": "missed, with a mean error in a change of 0.70 eV, against a bar of 0.35 and 1.42 for predicting no change", "least_change_taken_as_resolved": "0.95 eV"}}}, "warnings": ["The 4f electrons of Lu are held in the core, as for a trivalent atom, by pslibrary's PAW files with an added f projector that was set by agreement with VASP.", "Only those faces of Lu₂O₃ that have small cells were tried, so it may have one of lower energy.", "Nothing tests how far the two crystals would react in time, or whether this interface could be grown. Other faces, endings or oxygen contents can give very different values."], "caution": "Some of these results are doubtful; see the notes after them.", "substrate": {"formula": "Lu2O3", "space_group": "Ia-3", "face": "(110)", "cells_in_the_ending": 1, "outer_planes_before_relaxing": "Lu₃O₃, LuO₃ at 0.4 Å, LuO₃ at 1.8 Å, Lu₃O₂ at 2.2 Å", "on_the_relaxed_bare_face": "each element's outermost atom lies at a depth of 0.0 Å for O and 0.1 Å for Lu", "hse06_gap_eV": 5.72, "r2scan_rvv10_gap_without_spin_orbit_coupling_eV": 4.64, "spin_orbit_coupling_included": true, "bare_ionisation_energy_eV": 6.01, "bare_electron_affinity_eV": 0.29}, "film": {"formula": "AlAs", "space_group": "F-43m", "face": "(110)", "cells_in_the_ending": 1, "outer_planes_before_relaxing": "AlAs, AlAs at 2.0 Å", "on_the_relaxed_bare_face": "each element's outermost atom lies at a depth of 0.0 Å for As and 0.6 Å for Al", "note": "The lattice lengths are the unstrained crystal's, and the bare levels the strained film's.", "hse06_gap_eV": 1.98, "r2scan_rvv10_gap_without_spin_orbit_coupling_eV": 1.76, "spin_orbit_coupling_included": true, "bare_ionisation_energy_eV": 5.94, "bare_electron_affinity_eV": 3.96}, "fit": "6 cells of AlAs(110) on 2 of Lu₂O₃(110), with [1-1-1] along [001], in 148.3 Å² and 308 atoms; the film is strained by +4.3% and +4.3% in the plane and −2.1% along its normal", "values": {"valence_offset_eV": 2.29, "conduction_offset_eV": -1.45, "work_of_separation_J_per_m2": 1.1, "shortest_distance_across_A": 1.79, "interface_dipole_eV": 2.23, "alignment": "straddling (type I), with the lower conduction edge in AlAs and the higher valence edge in AlAs"}, "standard_errors": {}, "definitions": {"valence_offset_eV": "The film's valence edge less the substrate's.", "conduction_offset_eV": "The film's conduction edge less the substrate's.", "work_of_separation_J_per_m2": "The energy to part the interface into two relaxed slabs, with the film still strained.", "shortest_distance_across_A": "The shortest distance between an atom of the substrate and one of the film.", "interface_dipole_eV": "How far joining raises the film's levels against the substrate's, from where a common vacuum level puts them."}, "search": ["the learned potential PET-MAD, with D3's dispersion, relaxed 64 placings of 2 pairs of endings, and has a work of separation of 1.17 J/m² for this one", "Lu₂O₃ ends, before relaxing and in one cell of its face, in Lu₃O₃, LuO₃ at 0.4 Å, LuO₃ at 1.8 Å, Lu₃O₂ at 2.2 Å", "AlAs ends, before relaxing and in one cell of its face, in AlAs, AlAs at 2.0 Å"], "other_endings": ["in the same DFT with Lu₂O₃ ending in LuO₃, Lu₃O₂ at 0.4 Å, O at 0.6 Å, Lu₃O₃ at 2.0 Å, which ranks 0.17 J/m² behind: valence offset +2.92 eV, conduction offset −0.82 eV, dipole +2.65 eV and work of separation 0.93 J/m², with a bare ionisation energy of 6.21 eV for Lu₂O₃ and Al–O nearest across (its joined cell's furthest atom, of O, moved 0.99 Å)"], "bonding": "shortest distance across 1.79 Å (Al–O, the film's atom first); contacts within 1.17 times their covalent radii and 0.7 Å of both atoms' shortest: Al–O 3.4 per nm² at 1.79–1.86 Å, As–Lu 6.1 per nm² at 2.78–3.57 Å, Al–Lu 1.3 per nm² at 3.24–3.60 Å", "structure": {"cell_A": [[5.912, 8.36, 0.0], [-11.824, 8.36, 0.0], [0.0, 0.0, 48.0]], "symbols": "O Lu O O Lu Lu O O Lu O Lu O O O Lu Lu O O O Lu O Lu O O Lu Lu O O Lu O Lu O O O Lu Lu O O O Lu O Lu O O Lu Lu O O Lu O Lu O O O Lu Lu O O O Lu O Lu O O Lu Lu O O Lu O Lu O O O Lu Lu O O O Lu O Lu O O Lu Lu O O Lu O Lu O O O Lu Lu O O O Lu O Lu O O Lu Lu O O Lu O Lu O O O Lu Lu O O O Lu O Lu O O Lu Lu O O Lu O Lu O O O Lu Lu O O O Lu O Lu O O Lu Lu O O Lu O Lu O O O Lu Lu O O O Lu O Lu O O Lu Lu O O Lu O Lu O O O Lu Lu O O O Lu O Lu O O Lu Lu O O Lu O Lu O O O Lu Lu O O O Lu Al As Al As Al As Al As Al As Al As Al As Al As Al As Al As Al As Al As Al As Al As Al As Al As Al As Al As Al As Al As Al As Al As Al As Al As Al As Al As Al As Al As Al As Al As Al As Al As Al As Al As Al As Al As Al As Al As Al As Al As Al As Al As Al As Al As Al As Al As Al As Al As Al As Al As Al As Al As Al As Al As", "substrate_atoms": 200, "positions_from_the_learned_potential_A": [[0.83, 4.13, 6.67], [-7.64, 8.57, 6.9], [-8.11, 10.65, 6.75], [-5.39, 14.08, 6.89], [1.49, 2.15, 7.07], [4.46, 6.32, 7.11], [2.37, 6.75, 6.91], [-3.62, 10.23, 7.26], [-1.2, 4.03, 7.25], [-9.64, 8.37, 7.29], [1.67, 5.17, 8.34], [5.08, 7.59, 8.62], [-6.75, 9.13, 8.68], [-7.91, 13.41, 8.65], [-7.57, 11.25, 8.75], [-1.66, 7.02, 8.67], [-5.45, 11.64, 8.92], [2.0, 3.0, 8.95], [-0.44, 5.22, 8.91], [-4.6, 9.59, 9.01], [-0.72, 8.26, 10.27], [4.23, 6.41, 10.4], [1.97, 6.21, 10.35], [-0.43, 2.23, 10.54], [-4.42, 12.55, 10.61], [-7.4, 8.36, 10.63], [-5.46, 14.49, 10.69], [-7.89, 10.52, 10.85], [-10.14, 10.32, 10.84], [-5.19, 8.43, 10.95], [-1.28, 7.18, 12.2], [-5.46, 11.49, 12.28], [-7.9, 13.77, 12.28], [-0.45, 5.08, 12.36], [1.67, 5.5, 12.44], [-4.24, 9.68, 12.44], [1.98, 3.36, 12.52], [0.83, 7.59, 12.6], [-10.99, 9.13, 12.6], [-7.59, 11.63, 12.68], [3.79, 8.36, 13.93], [-4.63, 12.68, 14.01], [-2.25, 6.5, 14.02], [-8.16, 10.13, 14.16], [4.43, 6.27, 14.25], [1.48, 2.09, 14.25], [-0.7, 2.41, 14.33], [2.25, 6.04, 14.48], [1.67, 8.22, 14.49], [-6.74, 12.55, 14.57], [-4.24, 9.27, 15.82], [2.12, 3.41, 15.9], [-0.83, 4.95, 15.9], [-10.85, 9.18, 15.98], [-1.67, 7.04, 16.06], [-7.59, 11.22, 16.06], [0.45, 7.46, 16.14], [4.94, 7.13, 16.22], [-6.36, 9.41, 16.22], [1.28, 5.36, 16.3], [-6.62, 12.45, 17.55], [1.28, 2.23, 17.63], [-3.93, 10.41, 17.64], [2.51, 6.41, 17.79], [-7.39, 8.36, 17.87], [-1.48, 4.18, 17.87], [-8.42, 10.31, 17.96], [-1.98, 6.31, 18.1], [-7.19, 14.49, 18.11], [0.7, 4.27, 18.19], [-7.22, 11.38, 19.48], [0.42, 7.28, 19.53], [-10.82, 9.55, 19.56], [-6.35, 9.27, 19.55], [-4.26, 9.71, 19.75], [1.7, 5.47, 19.69], [4.98, 7.54, 19.76], [-5.06, 11.8, 19.98], [-8.03, 13.35, 19.79], [-1.69, 7.48, 19.92], [1.02, 4.12, 21.34], [-7.53, 8.46, 21.22], [-8.25, 10.59, 21.2], [-5.15, 14.29, 21.57], [-10.36, 10.34, 21.58], [4.44, 6.33, 21.54], [2.28, 6.63, 21.59], [-3.7, 10.19, 21.97], [-1.22, 4.17, 21.79], [-9.62, 8.27, 21.87], [1.8, 5.18, 23.04], [5.16, 7.8, 23.04], [-6.38, 9.36, 22.72], [-7.89, 12.98, 22.63], [-7.64, 11.04, 23.24], [-1.67, 7.11, 23.33], [-5.55, 11.58, 24.03], [-9.76, 10.62, 23.76], [-0.25, 5.63, 23.38], [-4.63, 9.49, 23.72], [-2.13, 12.49, 6.67], [1.23, 8.57, 6.9], [0.76, 10.65, 6.75], [-2.43, 5.72, 6.89], [-1.47, 10.51, 7.07], [-4.41, 6.32, 7.11], [-6.49, 6.75, 6.91], [-0.66, 1.87, 7.26], [-4.16, 12.39, 7.25], [-0.77, 8.37, 7.29], [-7.2, 5.17, 8.34], [-3.79, 7.59, 8.62], [2.12, 9.13, 8.68], [-4.96, 5.05, 8.65], [1.3, 11.25, 8.75], [-4.62, 15.38, 8.67], [-2.5, 3.28, 8.92], [-0.96, 11.36, 8.95], [-3.39, 13.58, 8.91], [-1.64, 1.23, 9.01], [-9.59, 8.26, 10.27], [-4.64, 6.41, 10.4], [-6.9, 6.21, 10.35], [-3.39, 10.59, 10.54], [-1.47, 4.19, 10.61], [1.47, 8.36, 10.63], [-2.51, 6.13, 10.69], [0.98, 10.52, 10.85], [-1.27, 10.32, 10.84], [3.67, 8.43, 10.95], [-4.24, 15.54, 12.2], [-2.51, 3.13, 12.28], [-4.94, 5.41, 12.28], [-3.4, 13.44, 12.36], [-7.19, 5.5, 12.44], [-1.28, 1.32, 12.44], [-0.97, 11.72, 12.52], [-8.04, 7.59, 12.6], [-2.12, 9.13, 12.6], [-4.63, 3.27, 12.68], [-5.08, 8.36, 13.93], [-1.67, 4.32, 14.01], [-5.21, 14.86, 14.02], [0.7, 10.13, 14.16], [-4.43, 6.27, 14.25], [-1.48, 10.45, 14.25], [-3.66, 10.77, 14.33], [-6.62, 6.04, 14.48], [-7.19, 8.22, 14.49], [-3.79, 4.18, 14.57], [-1.28, 0.91, 15.82], [-0.83, 11.77, 15.9], [-3.79, 13.31, 15.9], [-1.98, 9.18, 15.98], [-4.63, 15.4, 16.06], [1.28, 11.22, 16.06], [-8.42, 7.46, 16.14], [-3.93, 7.13, 16.22], [2.51, 9.41, 16.22], [-7.59, 5.36, 16.3], [-3.66, 4.09, 17.55], [-1.67, 10.59, 17.63], [-0.97, 2.05, 17.64], [-6.36, 6.41, 17.79], [1.48, 8.36, 17.87], [-4.43, 12.54, 17.87], [0.45, 10.31, 17.96], [-4.94, 14.68, 18.1], [-4.24, 6.13, 18.11], [-2.25, 12.63, 18.19], [-4.2, 3.0, 19.46], [-8.41, 7.27, 19.5], [-2.03, 9.6, 19.57], [2.53, 9.27, 19.6], [-1.27, 1.34, 19.69], [-7.21, 5.47, 19.68], [-3.96, 7.54, 19.84], [-2.06, 3.5, 19.86], [-5.07, 4.94, 19.89], [-4.61, 15.78, 19.93], [-2.28, 12.6, 21.24], [1.26, 8.51, 21.25], [0.62, 10.68, 21.18], [-2.27, 6.07, 21.51], [-1.52, 10.47, 21.59], [-4.44, 6.23, 21.54], [-6.59, 6.53, 21.57], [-0.7, 1.95, 21.7], [-4.3, 12.36, 21.97], [-0.88, 8.4, 21.91], [-1.27, 13.42, 23.04], [-3.96, 7.37, 23.48], [2.18, 9.18, 23.0], [-5.02, 5.05, 23.52], [1.23, 11.19, 23.23], [-4.7, 15.47, 23.28], [-2.68, 3.35, 22.97], [-0.93, 11.4, 23.37], [-3.26, 13.6, 23.76], [-1.79, 1.32, 23.36], [-0.47, 8.47, 40.69], [-0.84, 3.28, 41.33], [-1.3, 4.58, 39.3], [0.19, 6.62, 39.23], [-0.33, 8.08, 37.25], [-0.81, 3.18, 37.27], [-1.31, 4.59, 35.3], [0.18, 6.64, 35.3], [-0.32, 8.07, 33.34], [-0.8, 3.15, 33.34], [-1.31, 4.59, 31.38], [0.18, 6.64, 31.38], [-0.33, 8.07, 29.45], [-0.84, 3.2, 29.36], [-1.38, 4.62, 27.32], [0.26, 6.55, 27.5], [-0.17, 8.53, 26.19], [-0.7, 3.08, 25.48], [-6.38, 12.65, 40.69], [-6.75, 7.46, 41.33], [-7.22, 8.76, 39.3], [-5.72, 10.81, 39.23], [-6.24, 12.26, 37.25], [-6.73, 7.36, 37.27], [-7.22, 8.77, 35.3], [-5.73, 10.82, 35.3], [-6.24, 12.25, 33.34], [-6.72, 7.34, 33.34], [-7.22, 8.77, 31.38], [-5.73, 10.82, 31.38], [-6.19, 12.18, 29.38], [-6.69, 7.33, 29.39], [-7.2, 8.64, 27.35], [-5.65, 10.7, 27.38], [-6.07, 12.35, 25.57], [-7.0, 7.35, 25.21], [-4.41, 7.08, 40.69], [1.13, 10.24, 41.33], [0.67, 11.55, 39.3], [-3.75, 5.23, 39.23], [-4.27, 6.68, 37.25], [1.16, 10.14, 37.27], [0.66, 11.55, 35.3], [-3.76, 5.24, 35.3], [-4.27, 6.68, 33.34], [1.17, 10.12, 33.34], [0.66, 11.55, 31.38], [-3.76, 5.24, 31.38], [-4.24, 6.68, 29.3], [1.1, 10.2, 29.42], [0.63, 11.77, 27.49], [-3.8, 5.41, 27.13], [-4.74, 6.31, 24.74], [1.47, 10.21, 25.82], [1.5, 2.9, 40.69], [-4.78, 14.42, 41.33], [-5.25, 15.73, 39.3], [-9.66, 9.41, 39.23], [1.64, 2.5, 37.25], [-4.76, 14.32, 37.27], [-5.25, 15.73, 35.3], [-9.67, 9.43, 35.3], [1.65, 2.5, 33.34], [-4.74, 14.3, 33.34], [-5.25, 15.73, 31.38], [-9.67, 9.43, 31.38], [1.66, 2.48, 29.38], [-4.7, 14.24, 29.53], [-5.25, 15.85, 27.8], [-9.62, 9.4, 27.43], [1.73, 2.57, 25.49], [-5.11, 14.54, 25.87], [-2.44, 14.04, 40.69], [-2.81, 8.85, 41.33], [-3.28, 10.15, 39.3], [-1.78, 12.2, 39.23], [-2.3, 13.65, 37.25], [-2.78, 8.75, 37.27], [-3.28, 10.16, 35.3], [-1.79, 12.21, 35.3], [-2.3, 13.64, 33.34], [-2.77, 8.73, 33.34], [-3.28, 10.16, 31.38], [-1.79, 12.21, 31.38], [-2.26, 13.64, 29.39], [-2.75, 8.73, 29.42], [-3.16, 10.17, 27.45], [-1.85, 12.3, 27.32], [-2.84, 13.89, 25.54], [-2.4, 8.86, 25.53], [3.48, 9.86, 40.69], [3.1, 4.67, 41.33], [2.64, 5.97, 39.3], [4.13, 8.02, 39.23], [3.61, 9.47, 37.25], [3.13, 4.57, 37.27], [2.63, 5.98, 35.3], [4.12, 8.03, 35.3], [3.62, 9.46, 33.34], [3.14, 4.55, 33.34], [2.63, 5.98, 31.38], [4.12, 8.03, 31.38], [3.53, 9.54, 29.55], [-8.64, 12.85, 29.49], [2.68, 5.86, 27.54], [4.14, 7.91, 27.77], [3.76, 9.86, 26.53], [3.2, 4.56, 25.59]], "relaxed_positions_A": [[0.83, 4.13, 6.67], [-7.64, 8.57, 6.9], [-8.11, 10.65, 6.75], [-5.39, 14.08, 6.89], [1.49, 2.15, 7.07], [4.46, 6.32, 7.11], [2.37, 6.75, 6.91], [-3.62, 10.23, 7.26], [-1.2, 4.03, 7.25], [-9.64, 8.37, 7.29], [1.67, 5.17, 8.34], [5.08, 7.59, 8.62], [-6.75, 9.13, 8.68], [-7.91, 13.41, 8.65], [-7.57, 11.25, 8.75], [-1.66, 7.02, 8.67], [-5.45, 11.64, 8.92], [2.0, 3.0, 8.95], [-0.44, 5.22, 8.91], [-4.6, 9.59, 9.01], [-0.72, 8.26, 10.27], [4.23, 6.41, 10.4], [1.97, 6.21, 10.35], [-0.43, 2.23, 10.54], [-4.42, 12.55, 10.61], [-7.4, 8.36, 10.63], [-5.46, 14.49, 10.69], [-7.89, 10.52, 10.85], [-10.14, 10.32, 10.84], [-5.19, 8.43, 10.95], [-1.28, 7.18, 12.2], [-5.46, 11.49, 12.28], [-7.9, 13.77, 12.28], [-0.45, 5.08, 12.36], [1.67, 5.5, 12.44], [-4.24, 9.68, 12.44], [1.98, 3.36, 12.52], [0.83, 7.59, 12.6], [-10.99, 9.13, 12.6], [-7.59, 11.63, 12.68], [3.79, 8.36, 13.93], [-4.63, 12.68, 14.01], [-2.25, 6.5, 14.02], [-8.16, 10.13, 14.16], [4.43, 6.27, 14.25], [1.48, 2.09, 14.25], [-0.7, 2.41, 14.33], [2.25, 6.04, 14.48], [1.67, 8.22, 14.49], [-6.74, 12.55, 14.57], [-4.24, 9.27, 15.82], [2.12, 3.41, 15.9], [-0.83, 4.95, 15.9], [-10.85, 9.18, 15.98], [-1.67, 7.04, 16.06], [-7.59, 11.22, 16.06], [0.45, 7.46, 16.14], [4.94, 7.13, 16.22], [-6.36, 9.41, 16.22], [1.28, 5.36, 16.3], [-6.62, 12.45, 17.55], [1.28, 2.23, 17.63], [-3.93, 10.41, 17.64], [2.51, 6.41, 17.79], [-7.39, 8.36, 17.87], [-1.48, 4.18, 17.87], [-8.42, 10.31, 17.96], [-1.98, 6.31, 18.1], [-7.19, 14.49, 18.11], [0.7, 4.27, 18.19], [-7.21, 11.38, 19.45], [0.43, 7.29, 19.5], [-10.83, 9.55, 19.53], [-6.35, 9.27, 19.54], [-4.26, 9.72, 19.72], [1.71, 5.49, 19.67], [4.99, 7.55, 19.73], [-5.06, 11.79, 19.94], [-8.03, 13.34, 19.77], [-1.7, 7.49, 19.9], [1.02, 4.13, 21.28], [-7.54, 8.47, 21.19], [-8.25, 10.59, 21.15], [-5.16, 14.29, 21.52], [-10.35, 10.37, 21.52], [4.44, 6.33, 21.49], [2.28, 6.63, 21.54], [-3.7, 10.22, 21.9], [-1.22, 4.16, 21.74], [-9.64, 8.29, 21.82], [1.8, 5.17, 22.98], [5.16, 7.8, 22.96], [-6.41, 9.36, 22.7], [-7.92, 13.01, 22.59], [-7.63, 11.08, 23.15], [-1.67, 7.1, 23.24], [-5.54, 11.59, 23.93], [-9.74, 10.7, 23.67], [-0.26, 5.63, 23.26], [-4.64, 9.5, 23.63], [-2.13, 12.49, 6.67], [1.23, 8.57, 6.9], [0.76, 10.65, 6.75], [-2.43, 5.72, 6.89], [-1.47, 10.51, 7.07], [-4.41, 6.32, 7.11], [-6.49, 6.75, 6.91], [-0.66, 1.87, 7.26], [-4.16, 12.39, 7.25], [-0.77, 8.37, 7.29], [-7.2, 5.17, 8.34], [-3.79, 7.59, 8.62], [2.12, 9.13, 8.68], [-4.96, 5.05, 8.65], [1.3, 11.25, 8.75], [-4.62, 15.38, 8.67], [-2.5, 3.28, 8.92], [-0.96, 11.36, 8.95], [-3.39, 13.58, 8.91], [-1.64, 1.23, 9.01], [-9.59, 8.26, 10.27], [-4.64, 6.41, 10.4], [-6.9, 6.21, 10.35], [-3.39, 10.59, 10.54], [-1.47, 4.19, 10.61], [1.47, 8.36, 10.63], [-2.51, 6.13, 10.69], [0.98, 10.52, 10.85], [-1.27, 10.32, 10.84], [3.67, 8.43, 10.95], [-4.24, 15.54, 12.2], [-2.51, 3.13, 12.28], [-4.94, 5.41, 12.28], [-3.4, 13.44, 12.36], [-7.19, 5.5, 12.44], [-1.28, 1.32, 12.44], [-0.97, 11.72, 12.52], [-8.04, 7.59, 12.6], [-2.12, 9.13, 12.6], [-4.63, 3.27, 12.68], [-5.08, 8.36, 13.93], [-1.67, 4.32, 14.01], [-5.21, 14.86, 14.02], [0.7, 10.13, 14.16], [-4.43, 6.27, 14.25], [-1.48, 10.45, 14.25], [-3.66, 10.77, 14.33], [-6.62, 6.04, 14.48], [-7.19, 8.22, 14.49], [-3.79, 4.18, 14.57], [-1.28, 0.91, 15.82], [-0.83, 11.77, 15.9], [-3.79, 13.31, 15.9], [-1.98, 9.18, 15.98], [-4.63, 15.4, 16.06], [1.28, 11.22, 16.06], [-8.42, 7.46, 16.14], [-3.93, 7.13, 16.22], [2.51, 9.41, 16.22], [-7.59, 5.36, 16.3], [-3.66, 4.09, 17.55], [-1.67, 10.59, 17.63], [-0.97, 2.05, 17.64], [-6.36, 6.41, 17.79], [1.48, 8.36, 17.87], [-4.43, 12.54, 17.87], [0.45, 10.31, 17.96], [-4.94, 14.68, 18.1], [-4.24, 6.13, 18.11], [-2.25, 12.63, 18.19], [-4.2, 2.99, 19.44], [-8.42, 7.29, 19.48], [-2.04, 9.6, 19.54], [2.53, 9.27, 19.58], [-1.27, 1.34, 19.67], [-7.2, 5.49, 19.66], [-3.95, 7.55, 19.8], [-2.07, 3.48, 19.82], [-5.06, 4.95, 19.86], [-4.62, 15.79, 19.91], [-2.26, 12.59, 21.19], [1.25, 8.51, 21.21], [0.61, 10.66, 21.13], [-2.29, 6.06, 21.45], [-1.51, 10.48, 21.54], [-4.45, 6.25, 21.49], [-6.59, 6.55, 21.51], [-0.68, 1.96, 21.66], [-4.27, 12.38, 21.92], [-0.89, 8.4, 21.84], [-1.26, 13.42, 22.97], [-3.96, 7.39, 23.4], [2.17, 9.19, 22.93], [-5.0, 5.06, 23.42], [1.24, 11.2, 23.16], [-4.73, 15.47, 23.21], [-2.66, 3.32, 22.91], [-0.9, 11.41, 23.29], [-3.25, 13.59, 23.68], [-1.8, 1.32, 23.29], [-0.45, 8.47, 40.66], [-0.83, 3.28, 41.3], [-1.29, 4.58, 39.26], [0.21, 6.62, 39.2], [-0.31, 8.08, 37.22], [-0.8, 3.17, 37.24], [-1.29, 4.59, 35.27], [0.2, 6.64, 35.27], [-0.31, 8.07, 33.31], [-0.79, 3.15, 33.3], [-1.29, 4.59, 31.34], [0.2, 6.64, 31.34], [-0.33, 8.07, 29.41], [-0.82, 3.2, 29.32], [-1.38, 4.61, 27.27], [0.27, 6.55, 27.45], [-0.16, 8.53, 26.17], [-0.68, 3.08, 25.43], [-6.36, 12.65, 40.66], [-6.74, 7.46, 41.3], [-7.2, 8.76, 39.26], [-5.71, 10.8, 39.2], [-6.23, 12.26, 37.22], [-6.71, 7.35, 37.24], [-7.21, 8.77, 35.27], [-5.71, 10.82, 35.27], [-6.22, 12.25, 33.31], [-6.7, 7.33, 33.3], [-7.21, 8.77, 31.34], [-5.71, 10.82, 31.34], [-6.18, 12.17, 29.32], [-6.68, 7.33, 29.36], [-7.17, 8.62, 27.3], [-5.64, 10.69, 27.31], [-6.06, 12.34, 25.49], [-6.98, 7.31, 25.18], [-4.39, 7.08, 40.66], [1.14, 10.24, 41.3], [0.68, 11.55, 39.26], [-3.74, 5.23, 39.2], [-4.25, 6.68, 37.22], [1.17, 10.14, 37.24], [0.68, 11.55, 35.27], [-3.74, 5.24, 35.27], [-4.25, 6.68, 33.31], [1.18, 10.12, 33.3], [0.68, 11.55, 31.34], [-3.74, 5.24, 31.34], [-4.23, 6.67, 29.26], [1.1, 10.2, 29.38], [0.63, 11.76, 27.43], [-3.8, 5.41, 27.07], [-4.73, 6.31, 24.67], [1.5, 10.2, 25.77], [1.52, 2.9, 40.66], [-4.77, 14.42, 41.3], [-5.23, 15.73, 39.26], [-9.65, 9.41, 39.2], [1.66, 2.5, 37.22], [-4.74, 14.32, 37.24], [-5.24, 15.73, 35.27], [-9.65, 9.42, 35.27], [1.66, 2.5, 33.31], [-4.73, 14.3, 33.3], [-5.24, 15.73, 31.34], [-9.65, 9.42, 31.34], [1.68, 2.48, 29.33], [-4.69, 14.24, 29.49], [-5.22, 15.84, 27.74], [-9.58, 9.41, 27.35], [1.74, 2.6, 25.41], [-5.12, 14.53, 25.8], [-2.42, 14.04, 40.66], [-2.8, 8.85, 41.3], [-3.26, 10.15, 39.26], [-1.77, 12.2, 39.2], [-2.28, 13.65, 37.22], [-2.77, 8.75, 37.24], [-3.26, 10.16, 35.27], [-1.77, 12.21, 35.27], [-2.28, 13.64, 33.31], [-2.76, 8.73, 33.3], [-3.26, 10.16, 31.34], [-1.77, 12.21, 31.34], [-2.25, 13.63, 29.34], [-2.75, 8.73, 29.38], [-3.14, 10.16, 27.39], [-1.86, 12.3, 27.26], [-2.86, 13.88, 25.47], [-2.38, 8.84, 25.48], [3.49, 9.86, 40.66], [3.12, 4.67, 41.3], [2.65, 5.97, 39.26], [4.15, 8.02, 39.2], [3.63, 9.47, 37.22], [3.14, 4.57, 37.24], [2.65, 5.98, 35.27], [4.14, 8.03, 35.27], [3.63, 9.46, 33.31], [3.15, 4.55, 33.3], [2.65, 5.98, 31.34], [4.14, 8.03, 31.34], [3.54, 9.54, 29.51], [-8.63, 12.85, 29.46], [2.7, 5.86, 27.51], [4.17, 7.91, 27.71], [3.77, 9.88, 26.51], [3.22, 4.57, 25.55]], "largest_force_eV_per_A": 0.018}, "notes_on_the_results": {"known_limit": "Where our DFT code holds a lanthanide's 4f shell in the core, it uses pslibrary's PAW files with an added f projector. That projector was set by agreement with VASP, so a repeat in VASP isn't wholly independent. Our DFT code often warns that a k-mesh, which is shifted off Γ, lacks the crystal's symmetry. For 107 bulk crystals with that warning, the HSE06 gaps were within 0.1 eV of VASP's. Its effect on the slabs is untested. "}, "run_times": ["structure search with the learned potential PET-MAD and D3 (308 atoms): 1,102 s on 16 vCPUs (AMD EPYC).", "r²SCAN+rVV10 potentials and edges of a bulk crystal in our DFT code (40 atoms): 13 s on 16 vCPUs (AMD EPYC).", "HSE06 band edges of a bulk crystal in our DFT code (40 atoms): 102 s on 60 vCPUs (AMD EPYC).", "r²SCAN+rVV10 potentials and edges of a bulk crystal in our DFT code (2 atoms): 4 s on 16 vCPUs (AMD EPYC).", "HSE06 band edges of a bulk crystal in our DFT code (2 atoms): 6 s on 16 vCPUs (AMD EPYC).", "r²SCAN+rVV10 relaxation of a slab in our DFT code, 4 runs (308 atoms): 4,461 to 7,227 s each on 60 vCPUs (AMD EPYC, Intel Xeon).", "r²SCAN+rVV10 single point of a slab in our DFT code, 2 runs (308 atoms): 881 to 1,450 s each on 60 vCPUs (AMD EPYC, Intel Xeon).", "r²SCAN+rVV10 relaxation of a slab in our DFT code, 2 runs (200 atoms): 2,321 to 2,569 s each on 16 vCPUs (AMD EPYC).", "r²SCAN+rVV10 single point of a slab in our DFT code, 2 runs (200 atoms): 660 to 718 s each on 16 vCPUs (AMD EPYC).", "r²SCAN+rVV10 relaxation of a slab in our DFT code (108 atoms): 74 s on 16 vCPUs (AMD EPYC).", "r²SCAN+rVV10 single point of a slab in our DFT code (108 atoms): 89 s on 16 vCPUs (AMD EPYC)."]}